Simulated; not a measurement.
{"formula": "CaYPd2P2", "space_group": "P-3m1", "property": "orbital make-up of the electronic states", "method": {"name": "r²SCAN, with Löwdin's projections of the states", "program": "our DFT code", "known_error": "In our tests on 61 crystals, our DFT code and VASP agreed within 0.05 eV on a centre and 1 point on a share nine times in ten, but another choice of orbitals often changes a share by 10 to 60% of itself, and typically moves a centre by 0.1 eV, or by 0.3 for an early metal's d and 0.7 for a metal's p."}, "notes": ["Our DFT code projects the states on free atoms' orbitals, made orthogonal by Löwdin's method, and our own script averages over energy, so counts and shares are approximate.", "A shell's centre is the mean energy of the middle 80% of its filled states, over all its element's atoms, and its marks are the means around their 10% and 90% points. Its count includes its share of the bonds, so a formally empty shell has one too.", "Energies are from the Fermi level, and states are counted down to −12 eV, or −17 for Y 4d and P 3p. A shell may have gaps between its marks, so its centre is a mean and needn't be a level. Weight in a distant band can pull a mark far out, and the centre too.", "Densities of states are of both spins, and are converged to about 5%, except beside narrow peaks and in dips. Those at the Fermi level are averaged over about 0.1 eV, so beside a steep edge they take in its tail.", "The rest of the states lies in shells that aren't named, such as most elements' outer s, or in no orbital, as between the atoms. Most metals' empty p shells aren't projected on, so their neighbours' counts and shares take in part of that weight.", "The empty d shell of Ca is projected on for the shares, and not for the counts.", "The d shells of Ca and Y are wide enough to take in part of the neighbours' states, so their weight in the filled states and at the Fermi level can be too high."], "values": {"filled_shells": {"Y 4d": {"electrons_per_atom": 2.0, "centre_eV": -2.95, "lower_mark_eV": null, "upper_mark_eV": -0.6}, "Pd 4d": {"electrons_per_atom": 9.3, "centre_eV": -3.47, "lower_mark_eV": -5.2, "upper_mark_eV": -1.5}, "P 3p": {"electrons_per_atom": 4.1, "centre_eV": -3.23, "lower_mark_eV": -5.5, "upper_mark_eV": -0.7}}, "states_at_the_fermi_level_per_eV_per_atom": 0.2, "mean_states_per_eV_per_atom_in_ranges_from_the_fermi_level": {"−1.5 to 0 eV": 0.61, "−0.3 to 0 eV": 0.22, "0 to 0.3 eV": 0.19, "0 to 1.5 eV": 0.26}, "shares_at_the_fermi_level_percent": {"P 3p": 38, "Pd 4d": 29, "Y 4d": 17, "Ca 3d": 8, "the rest": 9}, "states_at_the_fermi_level_per_eV_per_atom_of_its_element": {"Ca 3d": 0.094, "Y 4d": 0.2, "Pd 4d": 0.17, "P 3p": 0.23}}, "structure": {"cell": {"a": 4.111, "c": 7.912}, "sites": [["Ca", "1a", 0, 0, 0], ["Y", "1b", 0, 0, 0.5], ["Pd", "2d", "1/3", "2/3", 0.2547], ["P", "2d", "1/3", "2/3", 0.7379]], "relaxed_in": "r²SCAN", "starting_structure": "a guess, made by putting other elements into a structure that a learned potential had relaxed, and scaling its cell"}, "ground_state": {"method": "r²SCAN", "program": "our DFT code", "energy_above_hull_meV_per_atom": 0, "magnetic_order": "none"}, "notes_on_the_results": {"notes": ["Part of Y 4d lies far down, among the s bands, which pull its lower mark down to −8.5 eV, so that isn't given as a value.", "Within 1.5 eV of the Fermi level the density of states, per eV and atom and averaged over about 0.1 eV, is highest (1.06) at −0.65 eV. It stays above half of that from −2.28 to −0.43 eV, which reaches beyond those 1.5 eV. Within 1.5 eV of the Fermi level it is lowest (0.17) at +0.45 eV."]}, "run_times": {"this_property": ["Our DFT code, r²SCAN single point with density of states, 2 runs (6 atoms, 500 k-points, 2,916-point k-mesh for the density of states): 11 to 12 s each on 16 vCPUs (AMD EPYC).", "Of these, the runs added for the analysis of the shells (methods run: r²SCAN) used 3.2 vCPU-minutes.", "Of these, the runs added for the analysis of the Fermi level (methods run: r²SCAN) used 2.9 vCPU-minutes.", "A calculation may also rest on runs that weren't added for it."]}}